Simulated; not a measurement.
{"material": "Ibam SiS₂(010) on I-42m Cu₂HgSiTe₄(001)", "family": "junctions of semiconductors and insulators", "design": {"substrate": "Cu2HgSiTe4", "film": "SiS2", "fit": 1}, "method": "One abrupt interface between two stoichiometric slabs in vacuum, at 0 K, with the film strained to the substrate. Indices are on the axes of each space group's standard setting. Each crystal was relaxed beforehand in r²SCAN+rVV10 in VASP. The learned potential PET-MAD ranked its faces and endings, and with D3 chose the arrangement, and but for magnetic metals and some other magnets set the film's thinning and inner displacements and each slab's far face, which DFT holds as they are. r²SCAN+rVV10 in our DFT code (PAW, 480 eV, dipole correction) relaxed up to 6 Å on each side of the interface, and the same atoms of each slab alone, for up to three pairs of endings. The values are those of the pair with the highest work of separation less the cost of its two cuts, which is the potential's less what the bare slabs gain in DFT. Band edges are those of the unstrained bulk crystals in HSE06, plus any spin–orbit shift from r²SCAN in VASP, lined up by the atoms' potentials in each slab's middle, and followed to the interface along any field there.", "check_against_measurements": {"summary": "The valence offsets were compared with published measurements on 103 pairs, whatever face was measured, and the conduction offsets on 40, many of them derived from measured gaps. They were 0.91 and 0.93 eV off (root mean square). Half of the valence offsets were within 0.38 eV, but 19 missed by over 1 eV, and the worst by 3.9 eV. Sorted afterwards, those with a face that is said to be made neutral by a partly filled plane, or with a warning of a field, did no better than predicting no change, and those with a gap of over 6 eV were about 1.2 eV off. The work and the dipole are unchecked. About a fifth of the library was added after this comparison: most of its magnets, ordered alloys and semimetals, every crystal of over 24 atoms, and those with Pr, Nd or a noble gas.", "properties": {"valence offset": {"bar": "missed, with a mean error in a change of 0.92 eV, against a bar of 0.35 and 1.76 for predicting no change", "least_change_taken_as_resolved": "0.95 eV"}, "conduction offset": {"bar": "missed, with a mean error in a change of 0.70 eV, against a bar of 0.35 and 1.42 for predicting no change", "least_change_taken_as_resolved": "0.95 eV"}}}, "warnings": ["Spin–orbit coupling may close or invert Cu₂HgSiTe₄'s gap, which these edges don't allow for, so they may be out by a few tenths of an eV.", "Nothing tests how far the two crystals would react in time, or whether this interface could be grown. Other faces, endings or oxygen contents can give very different values."], "caution": "Some of these results are doubtful; see the notes after them.", "substrate": {"formula": "Cu2HgSiTe4", "space_group": "I-42m", "lattice_lengths_A": [6.121, 6.121, 11.793], "face": "(001)", "cells_in_the_ending": 1, "outer_planes_before_relaxing": "Cu, Te₂ at 1.4 Å, HgSi at 2.9 Å (the cut goes through a plane of Cu₂, and leaves it partly filled, with Cu)", "on_the_relaxed_bare_face": "each element's outermost atom lies at a depth of 0.0 Å for Cu, 0.0 Å for Te, 1.6 Å for Hg and 1.7 Å for Si", "hse06_gap_eV": 0.69, "r2scan_rvv10_gap_without_spin_orbit_coupling_eV": 0.3, "spin_orbit_coupling_included": true, "bare_ionisation_energy_eV": 4.79, "bare_electron_affinity_eV": 4.1}, "film": {"formula": "SiS2", "space_group": "Ibam", "lattice_lengths_A": [5.58, 9.494, 5.525], "face": "(010)", "cells_in_the_ending": 1, "outer_planes_before_relaxing": "S₂, Si₂ at 1.1 Å, S₂ at 2.3 Å", "on_the_relaxed_bare_face": "each element's outermost atom lies at a depth of 0.0 Å for S and 1.2 Å for Si", "note": "The lattice lengths are the unstrained crystal's, and the bare levels the strained film's.", "hse06_gap_eV": 3.88, "r2scan_rvv10_gap_without_spin_orbit_coupling_eV": 3.13, "spin_orbit_coupling_included": false, "bare_ionisation_energy_eV": 6.87, "bare_electron_affinity_eV": 2.99}, "fit": "5 cells of SiS₂(010) on 4 of Cu₂HgSiTe₄(001), with [10-2] along [100], in 149.9 Å² and 248 atoms; the film is strained by −0.9% and −1.9% in the plane and +2.3% along its normal", "values": {"valence_offset_eV": -2.53, "conduction_offset_eV": 0.65, "work_of_separation_J_per_m2": 0.2, "shortest_distance_across_A": 2.39, "interface_dipole_eV": -0.45, "alignment": "straddling (type I), with the lower conduction edge in Cu₂HgSiTe₄ and the higher valence edge in Cu₂HgSiTe₄"}, "standard_errors": {}, "definitions": {"valence_offset_eV": "The film's valence edge less the substrate's.", "conduction_offset_eV": "The film's conduction edge less the substrate's.", "work_of_separation_J_per_m2": "The energy to part the interface into two relaxed slabs, with the film still strained.", "shortest_distance_across_A": "The shortest distance between an atom of the substrate and one of the film.", "interface_dipole_eV": "How far joining raises the film's levels against the substrate's, from where a common vacuum level puts them."}, "search": ["the learned potential PET-MAD, with D3's dispersion, relaxed 32 placings, and has a work of separation of 0.25 J/m² for this one", "Cu₂HgSiTe₄ ends, before relaxing and in one cell of its face, in Cu, Te₂ at 1.4 Å, HgSi at 2.9 Å (the cut goes through a plane of Cu₂, and leaves it partly filled, with Cu)", "SiS₂ ends, before relaxing and in one cell of its face, in S₂, Si₂ at 1.1 Å, S₂ at 2.3 Å"], "other_endings": [], "bonding": "shortest distance across 2.39 Å (S–Cu, the film's atom first); contacts within 1.17 times their covalent radii and 0.7 Å of both atoms' shortest: S–Cu 1.3 per nm² at 2.39 Å", "structure": {"cell_A": [[12.243, 0.0, 0.0], [0.0, 12.243, 0.0], [0.0, 0.0, 56.0]], "symbols": "Cu Te Te Hg Si Te Te Cu Cu Te Te Hg Si Te Te Cu Cu Te Te Hg Si Te Te Cu Cu Te Te Hg Si Te Te Cu Cu Te Te Hg Si Te Te Cu Cu Te Te Hg Si Te Te Cu Cu Te Te Hg Si Te Te Cu Cu Te Te Hg Si Te Te Cu Cu Te Te Hg Si Te Te Cu Cu Te Te Hg Si Te Te Cu Cu Te Te Hg Si Te Te Cu Cu Te Te Hg Si Te Te Cu Cu Te Te Hg Si Te Te Cu Cu Te Te Hg Si Te Te Cu Cu Te Te Hg Si Te Te Cu Cu Te Te Hg Si Te Te Cu S S Si Si S S S S Si Si S S S S Si Si S S S S Si Si S S S S Si Si S S S S Si Si S S S S Si Si S S S S Si Si S S S S Si Si S S S S Si Si S S S S Si Si S S S S Si Si S S S S Si Si S S S S Si Si S S S S Si Si S S S S Si Si S S S S Si Si S S S S Si Si S S S S Si Si S S S S Si Si S S", "substrate_atoms": 128, "positions_from_the_learned_potential_A": [[3.06, 0.05, 7.44], [1.2, 4.62, 7.47], [4.97, 1.53, 7.47], [3.05, 3.05, 8.96], [12.24, 12.24, 9.13], [4.69, 4.71, 10.68], [1.43, 1.41, 10.69], [6.12, 3.06, 12.04], [3.06, 6.12, 12.04], [4.46, 1.66, 13.39], [1.66, 4.46, 13.39], [0.0, 0.0, 14.98], [3.06, 3.06, 14.98], [1.66, 1.66, 16.58], [4.46, 4.46, 16.58], [3.06, 0.0, 17.93], [0.0, 3.06, 17.93], [1.4, 4.72, 19.28], [4.72, 1.4, 19.28], [3.06, 3.06, 20.88], [0.0, 0.0, 20.88], [4.72, 4.72, 22.48], [1.4, 1.4, 22.48], [6.12, 3.06, 23.83], [3.06, 6.12, 23.83], [4.47, 1.65, 25.19], [1.6, 4.5, 25.18], [12.19, 12.15, 26.96], [2.95, 3.01, 26.72], [1.73, 1.54, 28.4], [4.15, 4.48, 28.39], [12.22, 3.11, 29.22], [3.06, 6.17, 7.44], [1.2, 10.75, 7.47], [4.97, 7.65, 7.47], [3.05, 9.17, 8.96], [12.24, 6.12, 9.13], [4.69, 10.83, 10.68], [1.43, 7.53, 10.69], [6.12, 9.18, 12.04], [3.06, 12.24, 12.04], [4.46, 7.78, 13.39], [1.66, 10.58, 13.39], [0.0, 6.12, 14.98], [3.06, 9.18, 14.98], [1.66, 7.78, 16.58], [4.46, 10.58, 16.58], [3.06, 6.12, 17.93], [0.0, 9.18, 17.93], [1.4, 10.84, 19.28], [4.72, 7.52, 19.28], [3.06, 9.18, 20.88], [0.0, 6.12, 20.88], [4.72, 10.84, 22.48], [1.4, 7.52, 22.48], [6.12, 9.18, 23.83], [3.06, 12.24, 23.83], [4.52, 7.74, 25.17], [1.66, 10.6, 25.19], [0.06, 6.23, 26.94], [3.17, 9.23, 26.72], [1.98, 7.76, 28.39], [4.39, 10.69, 28.4], [0.01, 9.17, 28.41], [9.18, 0.05, 7.44], [7.32, 4.62, 7.47], [11.09, 1.53, 7.47], [9.17, 3.05, 8.96], [6.12, 12.24, 9.13], [10.81, 4.71, 10.68], [7.55, 1.41, 10.69], [12.24, 3.06, 12.04], [9.18, 6.12, 12.04], [10.58, 1.66, 13.39], [7.78, 4.46, 13.39], [6.12, 0.0, 14.98], [9.18, 3.06, 14.98], [7.78, 1.66, 16.58], [10.58, 4.46, 16.58], [9.18, 0.0, 17.93], [6.12, 3.06, 17.93], [7.52, 4.72, 19.28], [10.84, 1.4, 19.28], [9.18, 3.06, 20.88], [6.12, 0.0, 20.88], [10.84, 4.72, 22.48], [7.52, 1.4, 22.48], [12.24, 3.06, 23.83], [9.18, 6.12, 23.83], [10.65, 1.61, 25.17], [7.77, 4.47, 25.17], [6.17, 0.1, 26.96], [9.28, 3.1, 26.69], [8.09, 1.64, 28.39], [10.45, 4.63, 28.33], [6.12, 3.05, 28.41], [9.18, 6.17, 7.44], [7.32, 10.75, 7.47], [11.09, 7.65, 7.47], [9.17, 9.17, 8.96], [6.12, 6.12, 9.13], [10.81, 10.83, 10.68], [7.55, 7.53, 10.69], [12.24, 9.18, 12.04], [9.18, 12.24, 12.04], [10.58, 7.78, 13.39], [7.78, 10.58, 13.39], [6.12, 6.12, 14.98], [9.18, 9.18, 14.98], [7.78, 7.78, 16.58], [10.58, 10.58, 16.58], [9.18, 6.12, 17.93], [6.12, 9.18, 17.93], [7.52, 10.84, 19.28], [10.84, 7.52, 19.28], [9.18, 9.18, 20.88], [6.12, 6.12, 20.88], [10.84, 10.84, 22.48], [7.52, 7.52, 22.48], [12.24, 9.18, 23.83], [9.18, 12.24, 23.83], [10.6, 7.77, 25.17], [7.72, 10.62, 25.17], [6.06, 6.02, 26.94], [9.09, 9.14, 26.7], [7.91, 7.61, 28.34], [10.28, 10.59, 28.39], [6.15, 9.13, 29.22], [3.57, 8.17, 48.56], [0.1, 9.0, 48.56], [11.63, 7.36, 47.4], [1.84, 8.59, 47.4], [2.54, 10.23, 46.24], [1.13, 6.94, 46.25], [12.15, 9.39, 43.62], [3.77, 7.79, 43.61], [3.06, 6.14, 42.47], [0.61, 4.92, 42.47], [1.32, 6.56, 41.32], [2.36, 10.61, 41.33], [3.58, 8.16, 38.76], [0.09, 9.01, 38.76], [11.63, 7.36, 37.61], [1.84, 8.59, 37.61], [2.55, 10.24, 36.47], [1.14, 6.94, 36.47], [12.16, 9.41, 33.88], [3.67, 7.82, 33.77], [0.6, 11.1, 32.77], [10.4, 9.87, 32.79], [1.29, 6.43, 31.46], [9.7, 8.25, 31.59], [6.02, 3.28, 48.56], [2.55, 4.1, 48.56], [1.84, 2.47, 47.4], [4.29, 3.69, 47.4], [4.99, 5.34, 46.24], [3.58, 2.04, 46.25], [2.36, 4.49, 43.62], [6.22, 2.89, 43.61], [5.51, 1.24, 42.47], [3.06, 0.02, 42.47], [3.77, 1.67, 41.32], [4.81, 5.71, 41.33], [6.03, 3.27, 38.76], [2.54, 4.12, 38.76], [1.84, 2.47, 37.61], [4.29, 3.69, 37.61], [4.99, 5.34, 36.47], [3.58, 2.04, 36.47], [2.44, 4.45, 33.78], [6.2, 2.85, 33.88], [3.06, 6.13, 32.61], [0.65, 4.82, 32.69], [3.86, 1.59, 31.51], [12.17, 3.11, 31.6], [8.47, 10.62, 48.56], [5.0, 11.44, 48.56], [4.29, 9.81, 47.4], [6.73, 11.04, 47.4], [7.44, 0.44, 46.24], [6.03, 9.39, 46.25], [4.8, 11.84, 43.62], [8.66, 10.24, 43.61], [7.96, 8.59, 42.47], [5.51, 7.37, 42.47], [6.22, 9.01, 41.32], [7.26, 0.82, 41.33], [8.48, 10.61, 38.76], [4.99, 11.46, 38.76], [4.29, 9.81, 37.61], [6.74, 11.04, 37.61], [7.44, 0.44, 36.47], [6.03, 9.39, 36.47], [4.75, 11.78, 33.9], [8.65, 10.24, 33.96], [5.52, 1.17, 32.77], [3.06, 0.01, 32.69], [6.2, 9.16, 31.6], [2.26, 10.68, 31.5], [10.92, 5.73, 48.56], [7.45, 6.55, 48.56], [6.73, 4.91, 47.4], [9.18, 6.14, 47.4], [9.89, 7.78, 46.24], [8.48, 4.49, 46.25], [7.25, 6.94, 43.62], [11.11, 5.34, 43.61], [10.41, 3.69, 42.47], [7.96, 2.47, 42.47], [8.67, 4.12, 41.32], [9.71, 8.16, 41.33], [10.93, 5.72, 38.76], [7.44, 6.57, 38.76], [6.74, 4.92, 37.61], [9.18, 6.14, 37.61], [9.89, 7.79, 36.47], [8.48, 4.49, 36.47], [7.19, 6.99, 33.83], [11.17, 5.28, 33.84], [7.97, 8.64, 32.75], [5.46, 7.45, 32.69], [8.67, 4.01, 31.58], [4.83, 5.83, 31.46], [1.12, 0.83, 48.56], [9.9, 1.65, 48.56], [9.18, 0.02, 47.4], [11.63, 1.24, 47.4], [0.1, 2.89, 46.24], [10.92, 11.84, 46.25], [9.7, 2.04, 43.62], [1.32, 0.44, 43.61], [0.62, 11.04, 42.47], [10.41, 9.82, 42.47], [11.11, 11.46, 41.32], [12.15, 3.27, 41.33], [1.13, 0.82, 38.76], [9.89, 1.67, 38.76], [9.19, 0.02, 37.61], [11.63, 1.25, 37.61], [0.1, 2.89, 36.47], [10.93, 11.84, 36.47], [9.71, 2.03, 33.96], [1.36, 0.48, 33.89], [10.4, 3.62, 32.75], [7.96, 2.39, 32.79], [11.06, 11.58, 31.7], [7.3, 0.69, 31.7]], "relaxed_positions_A": [[3.06, 0.05, 7.44], [1.2, 4.62, 7.47], [4.97, 1.53, 7.47], [3.05, 3.05, 8.96], [12.24, 12.24, 9.13], [4.69, 4.71, 10.68], [1.43, 1.41, 10.69], [6.12, 3.06, 12.04], [3.06, 6.12, 12.04], [4.46, 1.66, 13.39], [1.66, 4.46, 13.39], [0.0, 0.0, 14.98], [3.06, 3.06, 14.98], [1.66, 1.66, 16.58], [4.46, 4.46, 16.58], [3.06, 0.0, 17.93], [0.0, 3.06, 17.93], [1.4, 4.72, 19.28], [4.72, 1.4, 19.28], [3.06, 3.06, 20.88], [0.0, 0.0, 20.88], [4.72, 4.72, 22.48], [1.4, 1.4, 22.48], [6.12, 3.06, 23.83], [3.06, 6.12, 23.83], [4.47, 1.65, 25.2], [1.61, 4.49, 25.17], [12.19, 12.17, 26.89], [2.95, 3.01, 26.73], [1.72, 1.54, 28.42], [4.17, 4.49, 28.39], [12.22, 3.11, 29.22], [3.06, 6.17, 7.44], [1.2, 10.75, 7.47], [4.97, 7.65, 7.47], [3.05, 9.17, 8.96], [12.24, 6.12, 9.13], [4.69, 10.83, 10.68], [1.43, 7.53, 10.69], [6.12, 9.18, 12.04], [3.06, 12.24, 12.04], [4.46, 7.78, 13.39], [1.66, 10.58, 13.39], [0.0, 6.12, 14.98], [3.06, 9.18, 14.98], [1.66, 7.78, 16.58], [4.46, 10.58, 16.58], [3.06, 6.12, 17.93], [0.0, 9.18, 17.93], [1.4, 10.84, 19.28], [4.72, 7.52, 19.28], [3.06, 9.18, 20.88], [0.0, 6.12, 20.88], [4.72, 10.84, 22.48], [1.4, 7.52, 22.48], [6.12, 9.18, 23.83], [3.06, 12.24, 23.83], [4.51, 7.75, 25.17], [1.66, 10.59, 25.2], [0.06, 6.2, 26.87], [3.17, 9.23, 26.73], [1.95, 7.75, 28.39], [4.4, 10.7, 28.42], [0.0, 9.18, 28.46], [9.18, 0.05, 7.44], [7.32, 4.62, 7.47], [11.09, 1.53, 7.47], [9.17, 3.05, 8.96], [6.12, 12.24, 9.13], [10.81, 4.71, 10.68], [7.55, 1.41, 10.69], [12.24, 3.06, 12.04], [9.18, 6.12, 12.04], [10.58, 1.66, 13.39], [7.78, 4.46, 13.39], [6.12, 0.0, 14.98], [9.18, 3.06, 14.98], [7.78, 1.66, 16.58], [10.58, 4.46, 16.58], [9.18, 0.0, 17.93], [6.12, 3.06, 17.93], [7.52, 4.72, 19.28], [10.84, 1.4, 19.28], [9.18, 3.06, 20.88], [6.12, 0.0, 20.88], [10.84, 4.72, 22.48], [7.52, 1.4, 22.48], [12.24, 3.06, 23.83], [9.18, 6.12, 23.83], [10.64, 1.63, 25.17], [7.77, 4.46, 25.17], [6.18, 0.07, 26.89], [9.27, 3.1, 26.71], [8.06, 1.62, 28.38], [10.47, 4.63, 28.35], [6.12, 3.05, 28.46], [9.18, 6.17, 7.44], [7.32, 10.75, 7.47], [11.09, 7.65, 7.47], [9.17, 9.17, 8.96], [6.12, 6.12, 9.13], [10.81, 10.83, 10.68], [7.55, 7.53, 10.69], [12.24, 9.18, 12.04], [9.18, 12.24, 12.04], [10.58, 7.78, 13.39], [7.78, 10.58, 13.39], [6.12, 6.12, 14.98], [9.18, 9.18, 14.98], [7.78, 7.78, 16.58], [10.58, 10.58, 16.58], [9.18, 6.12, 17.93], [6.12, 9.18, 17.93], [7.52, 10.84, 19.28], [10.84, 7.52, 19.28], [9.18, 9.18, 20.88], [6.12, 6.12, 20.88], [10.84, 10.84, 22.48], [7.52, 7.52, 22.48], [12.24, 9.18, 23.83], [9.18, 12.24, 23.83], [10.59, 7.78, 25.17], [7.72, 10.62, 25.17], [6.06, 6.04, 26.87], [9.09, 9.14, 26.71], [7.89, 7.61, 28.35], [10.3, 10.61, 28.39], [6.14, 9.13, 29.22], [3.57, 8.17, 48.53], [0.1, 8.99, 48.53], [11.63, 7.36, 47.37], [1.83, 8.58, 47.37], [2.54, 10.23, 46.22], [1.13, 6.94, 46.22], [12.15, 9.38, 43.59], [3.76, 7.78, 43.59], [3.06, 6.13, 42.44], [0.61, 4.91, 42.44], [1.32, 6.56, 41.3], [2.35, 10.61, 41.3], [3.58, 8.16, 38.73], [0.09, 9.01, 38.73], [11.63, 7.36, 37.59], [1.83, 8.58, 37.59], [2.54, 10.23, 36.44], [1.13, 6.93, 36.44], [12.16, 9.41, 33.89], [3.68, 7.82, 33.79], [0.6, 11.1, 32.78], [10.39, 9.87, 32.79], [1.28, 6.44, 31.49], [9.7, 8.26, 31.59], [6.02, 3.27, 48.53], [2.55, 4.09, 48.53], [1.83, 2.46, 47.37], [4.28, 3.68, 47.37], [4.99, 5.33, 46.22], [3.57, 2.04, 46.22], [2.35, 4.49, 43.59], [6.21, 2.89, 43.59], [5.51, 1.24, 42.44], [3.06, 0.01, 42.44], [3.76, 1.66, 41.3], [4.8, 5.71, 41.3], [6.02, 3.26, 38.73], [2.54, 4.11, 38.73], [1.84, 2.46, 37.59], [4.28, 3.69, 37.59], [4.99, 5.33, 36.44], [3.58, 2.04, 36.44], [2.44, 4.45, 33.79], [6.2, 2.86, 33.89], [3.06, 6.13, 32.62], [0.65, 4.81, 32.7], [3.86, 1.59, 31.53], [12.17, 3.11, 31.61], [8.47, 10.62, 48.53], [4.99, 11.44, 48.53], [4.28, 9.81, 47.37], [6.73, 11.03, 47.37], [7.44, 0.43, 46.22], [6.02, 9.38, 46.22], [4.8, 11.83, 43.59], [8.66, 10.23, 43.59], [7.96, 8.58, 42.44], [5.51, 7.36, 42.44], [6.21, 9.01, 41.3], [7.25, 0.81, 41.3], [8.47, 10.61, 38.73], [4.99, 11.46, 38.73], [4.28, 9.81, 37.59], [6.73, 11.03, 37.59], [7.44, 0.44, 36.44], [6.03, 9.38, 36.44], [4.75, 11.78, 33.91], [8.65, 10.25, 33.96], [5.52, 1.17, 32.78], [3.06, 0.01, 32.7], [6.19, 9.16, 31.61], [2.26, 10.67, 31.53], [10.91, 5.72, 48.53], [7.44, 6.54, 48.53], [6.73, 4.91, 47.37], [9.18, 6.13, 47.37], [9.89, 7.78, 46.22], [8.47, 4.49, 46.22], [7.25, 6.93, 43.59], [11.11, 5.34, 43.59], [10.4, 3.68, 42.44], [7.96, 2.46, 42.44], [8.66, 4.11, 41.3], [9.7, 8.16, 41.3], [10.92, 5.71, 38.73], [7.44, 6.56, 38.73], [6.73, 4.91, 37.59], [9.18, 6.14, 37.59], [9.89, 7.78, 36.44], [8.48, 4.48, 36.44], [7.2, 6.99, 33.84], [11.16, 5.28, 33.84], [7.96, 8.65, 32.74], [5.46, 7.45, 32.7], [8.67, 4.0, 31.58], [4.83, 5.83, 31.48], [1.12, 0.82, 48.53], [9.89, 1.64, 48.53], [9.18, 0.01, 47.37], [11.63, 1.24, 47.37], [0.09, 2.88, 46.22], [10.92, 11.83, 46.22], [9.7, 2.04, 43.59], [1.31, 0.44, 43.59], [0.61, 11.03, 42.44], [10.4, 9.81, 42.44], [11.11, 11.46, 41.3], [12.15, 3.26, 41.3], [1.13, 0.81, 38.73], [9.88, 1.66, 38.73], [9.18, 0.01, 37.59], [11.63, 1.24, 37.59], [0.09, 2.89, 36.44], [10.92, 11.83, 36.44], [9.71, 2.02, 33.96], [1.36, 0.49, 33.91], [10.4, 3.62, 32.74], [7.96, 2.39, 32.79], [11.06, 11.58, 31.72], [7.3, 0.68, 31.72]], "largest_force_eV_per_A": 0.022}, "notes_on_the_results": {"known_limit": "Our DFT code often warns that a k-mesh, which is shifted off Γ, lacks the crystal's symmetry. For 107 bulk crystals with that warning, the HSE06 gaps were within 0.1 eV of VASP's. Its effect on the slabs is untested. ", "warnings": ["Cu₂HgSiTe₄'s bare levels, and so the dipole, are those of its partly filled plane, and may be far from a real surface's. So may the line-up, where the crystals hardly bond.", "The joined cell has rearranged, moving an atom of Cu in Cu₂HgSiTe₄ by 1.3 Å, and another search could end elsewhere.", "Alone, the slab of Cu₂HgSiTe₄ has rearranged, moving an atom of Cu by 1.3 Å, much as in the joined cell. Its bare levels are that slab's, and the work is measured against it."]}, "run_times": ["structure search with the learned potential PET-MAD and D3 (248 atoms): 774 s on 16 vCPUs (AMD EPYC).", "r²SCAN+rVV10 potentials and edges of a bulk crystal in our DFT code, 2 runs (6 to 8 atoms): 4 to 10 s each on 16 vCPUs (AMD EPYC).", "HSE06 band edges of a bulk crystal in our DFT code, 2 runs (6 to 8 atoms): 7 to 24 s each on 16 vCPUs (AMD EPYC).", "r²SCAN+rVV10 relaxation of a slab in our DFT code, 3 runs (120 to 248 atoms): 61 to 790 s each on 16 vCPUs (AMD EPYC, Intel Xeon).", "r²SCAN+rVV10 single point of a slab in our DFT code, 3 runs (120 to 248 atoms): 54 to 476 s each on 16 vCPUs (Intel Xeon)."]}